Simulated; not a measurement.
{"material": "Fd-3m YIr₂(100) on P-31m CaSb₂O₆(10-12)", "family": "metals on semiconductors and insulators", "design": {"substrate": "CaSb2O6", "film": "YIr2", "fit": 1}, "method": "One abrupt interface between two stoichiometric slabs in vacuum, at 0 K, with the film strained to the substrate. Indices are on the axes of each space group's standard setting. Each crystal was relaxed beforehand in r²SCAN+rVV10 in VASP. The learned potential PET-MAD ranked its faces and endings, and with D3 chose the arrangement, and but for magnetic metals and some other magnets set the film's thinning and inner displacements and each slab's far face, which DFT holds as they are. r²SCAN+rVV10 in our DFT code (PAW, 480 eV, dipole correction) relaxed up to 6 Å on each side of the interface, and the same atoms of each slab alone, for up to three pairs of endings. The values are those of the pair with the highest work of separation less the cost of its two cuts, which is the potential's less what the bare slabs gain in DFT. Band edges are those of the unstrained bulk crystals in HSE06, plus any spin–orbit shift from r²SCAN in VASP, lined up by the atoms' potentials in each slab's middle, and followed to the interface along any field there.", "check_against_measurements": {"summary": "The barriers were compared with published measurements on 249 pairs, whatever face was measured and with a pair's two barriers related by its measured gap, and were 0.45 eV off for electrons and 0.53 for holes (root mean square), with the largest misses on wide gaps. Their differences between two substrates under one metal beat predicting none, though for electrons only narrowly without the gaps of over 5 eV, but those between two metals on one substrate didn't: they were 0.44 eV off against 0.38, though 70% of those measured at 0.2 eV or more had the right sign. The works were compared with those of 62 pairs, mostly from liquid drops on ceramics or glass and then raised by 28% (the median by which the solid metals' calculated surface energies exceed their liquids' measured surface tensions), and were 0.76 J/m² too high on average, most of all on nitrides, SiC and diamond, and their differences were worse than predicting none (1.04 against 0.54 J/m²). The dipole is unchecked. Where two metals' barriers were calculated to differ by 0.65 eV or more, the measured difference was typically a third of that, so a ranking of metals is the calculation's, and may not hold in real contacts. The 25 electron barriers that were calculated at 0.6 eV or less, with 1.5 eV or more for holes, were 0.5 eV too low on average. About a fifth of the library was added after this comparison: most of its magnets, ordered alloys and semimetals, every crystal of over 24 atoms, and those with Pr, Nd or a noble gas. Eleven electron barriers with those metals, seven of them Cr's, were then 0.77 eV off, or 0.43 without Cr on BN, which was 2.2 eV too low. Three more were stopped unfinished.", "properties": {"electron barrier": {"bar": "missed, with an error in a change of substrate of 0.63 eV, against a bar of 0.40 and 1.31 for predicting no change", "least_change_taken_as_resolved": "0.65 eV"}, "hole barrier": {"bar": "missed, with an error in a change of substrate of 0.80 eV, against a bar of 0.40 and 1.71 for predicting no change", "least_change_taken_as_resolved": "0.8 eV"}}, "failed": {"a barrier's change between two metals on one substrate": "an error of 0.44 eV, against a bar of 0.40 and 0.38 for predicting no change", "work of separation": "an error in a change of 1.04 J/m², against a bar of 0.45 and 0.54 for predicting no change"}}, "known_limit": "Against measurements of liquid metals on crystals with a gap, this method's works of separation did worse than predicting no change. They are those of ideal, clean faces, and can be many times the measured ones, above all on diamond, SiC and nitrides.", "warnings": ["Nothing tests how far the two crystals would react in time, or whether this interface could be grown. Other faces, endings or oxygen contents can give very different values."], "caution": "Some of these results are doubtful; see the notes after them.", "substrate": {"formula": "CaSb2O6", "space_group": "P-31m", "lattice_lengths_A": [5.253, 5.253, 4.989], "face": "(10-12)", "cells_in_the_ending": 1, "outer_planes_before_relaxing": "SbO, O₂ at 0.7 Å, CaO at 1.0 Å, O at 1.4 Å (the cut goes through a plane of SbO₂, and leaves it partly filled, with SbO)", "on_the_relaxed_bare_face": "each element's outermost atom lies at a depth of 0.0 Å for O, 0.8 Å for Sb and 1.2 Å for Ca", "hse06_gap_eV": 4.8, "r2scan_rvv10_gap_without_spin_orbit_coupling_eV": 3.64, "spin_orbit_coupling_included": true, "bare_ionisation_energy_eV": 8.83, "bare_electron_affinity_eV": 4.03}, "film": {"formula": "YIr2", "space_group": "Fd-3m", "lattice_lengths_A": [7.514, 7.514, 7.514], "face": "(100)", "cells_in_the_ending": 1, "outer_planes_before_relaxing": "Y, Ir₂ at 0.9 Å, Y at 1.9 Å, Ir₂ at 2.8 Å", "on_the_relaxed_bare_face": "each element's outermost atom lies at a depth of 0.0 Å for Y and 0.9 Å for Ir", "note": "The lattice lengths are the unstrained crystal's, and the bare levels the strained film's.", "bare_work_function_eV": 3.2}, "fit": "2 cells of YIr₂(100) on 1 of CaSb₂O₆(10-12), with [011] along [1-210], in 54.5 Å² and 123 atoms; the film is strained by −1.1% and −2.4% in the plane and +2.2% along its normal", "values": {"electron_barrier_eV": 0.24, "hole_barrier_eV": 4.56, "work_of_separation_J_per_m2": 2.79, "shortest_distance_across_A": 2.21, "interface_dipole_eV": -1.07}, "standard_errors": {"electron_barrier_eV": 0.2, "hole_barrier_eV": 0.2, "interface_dipole_eV": 0.2}, "definitions": {"electron_barrier_eV": "The substrate's conduction edge less the Fermi level.", "hole_barrier_eV": "The Fermi level less the substrate's valence edge.", "work_of_separation_J_per_m2": "The energy to part the interface into two relaxed slabs, with the film still strained.", "shortest_distance_across_A": "The shortest distance between an atom of the substrate and one of the film.", "interface_dipole_eV": "How far joining raises the film's levels against the substrate's, from where a common vacuum level puts them.", "standard_errors": "Rough allowances for tied endings, a field in a slab, charge in r²SCAN's bands or a semimetal's gap on the k-mesh. They aren't statistical, and leave out the method's own error."}, "search": ["the learned potential PET-MAD, with D3's dispersion, relaxed 32 placings of 3 pairs of endings, and has a work of separation of 2.99 J/m² for this one", "CaSb₂O₆ ends, before relaxing and in one cell of its face, in SbO, O₂ at 0.7 Å, CaO at 1.0 Å, O at 1.4 Å (the cut goes through a plane of SbO₂, and leaves it partly filled, with SbO)", "YIr₂ ends, before relaxing and in one cell of its face, in Y, Ir₂ at 0.9 Å, Y at 1.9 Å, Ir₂ at 2.8 Å"], "other_endings": ["in the same DFT with YIr₂ ending in Ir, Y at 0.9 Å, Ir₂ at 1.9 Å, Y at 2.8 Å (the cut goes through a plane of Ir₂, and leaves it partly filled, with Ir), which ranks 0.67 J/m² behind: electron barrier 0.77 eV, hole barrier 4.04 eV, dipole −1.03 eV and work of separation 2.38 J/m², with a bare work function of 3.77 eV for YIr₂ and Ir–O nearest across (its joined cell's furthest atom, of O, moved 2.05 Å; less sure, for a rearranged joined cell)", "in the same DFT with YIr₂ ending in Ir₂, Y at 0.9 Å, Ir₂ at 1.9 Å, Y at 2.8 Å, which ranks 0.93 J/m² behind: electron barrier 0.35 eV, hole barrier 4.46 eV, dipole +0.38 eV and work of separation 1.85 J/m², with a bare work function of 4.76 eV for YIr₂ and Ir–O nearest across (its joined cell's furthest atom, of O, moved 1.20 Å; less sure, for charge in r²SCAN's own bands and the start of a reaction or of mixing)"], "bonding": "shortest distance across 2.21 Å (Y–O, the film's atom first); contacts within 1.17 times their covalent radii and 0.7 Å of both atoms' shortest: Y–O 9.2 per nm² at 2.21–2.60 Å, Ir–Sb 1.8 per nm² at 2.47 Å, Ir–Ca 3.7 per nm² at 3.28–3.59 Å", "structure": {"cell_A": [[5.253, 0.0, 0.0], [0.0, 10.377, 0.0], [0.0, 0.0, 46.08]], "symbols": "O Sb O O Ca O O Sb O O Sb O O Ca O O Sb O O Sb O O Ca O O Sb O O Sb O O Ca O O Sb O O Sb O O Ca O O Sb O O Sb O O Ca O O Sb O O Sb O O Ca O O Sb O O Sb O O Ca O O Sb O O Sb O O Ca O O Sb O Ir Ir Y Ir Ir Y Ir Ir Y Ir Ir Y Ir Ir Y Ir Ir Y Ir Ir Y Ir Ir Y Ir Ir Y Ir Ir Y Ir Ir Y Ir Ir Y Ir Ir Y Ir Ir Y", "substrate_atoms": 81, "positions_from_the_learned_potential_A": [[0.46, 4.65, 6.56], [0.31, 2.86, 7.33], [4.8, 1.28, 6.73], [3.6, 6.51, 7.34], [5.19, 9.67, 7.75], [1.99, 2.41, 7.94], [0.93, 7.49, 7.89], [5.2, 5.73, 8.17], [4.58, 3.85, 8.71], [3.24, 9.0, 8.75], [2.6, 7.09, 8.93], [1.62, 5.38, 9.22], [0.94, 0.02, 9.65], [2.64, 3.29, 9.85], [4.27, 6.44, 9.83], [3.6, 1.06, 10.21], [2.62, 9.73, 10.51], [1.91, 7.88, 10.65], [0.7, 2.53, 11.05], [5.24, 0.68, 11.27], [4.28, 9.32, 11.53], [3.61, 4.02, 11.85], [5.24, 7.16, 11.92], [1.66, 0.02, 12.14], [0.97, 5.05, 12.42], [5.25, 3.34, 12.72], [4.56, 1.48, 12.95], [3.32, 6.52, 13.22], [2.63, 4.67, 13.45], [1.66, 2.95, 13.75], [0.97, 7.99, 14.03], [2.63, 0.81, 14.18], [4.29, 4.01, 14.33], [3.59, 9.04, 14.6], [2.63, 7.33, 14.91], [1.93, 5.47, 15.13], [0.69, 0.13, 15.41], [0.0, 8.66, 15.64], [4.29, 6.94, 15.94], [3.59, 1.6, 16.21], [5.25, 4.8, 16.36], [1.66, 7.99, 16.52], [0.97, 2.66, 16.79], [5.25, 0.94, 17.09], [4.56, 9.46, 17.32], [3.32, 4.12, 17.6], [2.63, 2.27, 17.82], [1.66, 0.55, 18.13], [0.97, 5.59, 18.4], [2.63, 8.79, 18.55], [4.29, 1.61, 18.7], [3.59, 6.64, 18.98], [2.63, 4.93, 19.28], [1.93, 3.07, 19.51], [0.69, 8.11, 19.78], [0.0, 6.26, 20.01], [4.29, 4.54, 20.31], [3.61, 9.61, 20.57], [5.25, 2.41, 20.65], [1.66, 5.6, 20.92], [0.96, 0.29, 21.19], [0.01, 8.92, 21.45], [4.56, 7.08, 21.72], [3.32, 1.75, 21.96], [2.63, 10.25, 22.17], [1.68, 8.54, 22.45], [0.84, 3.17, 22.83], [2.63, 6.48, 22.97], [4.29, 9.61, 23.07], [3.53, 4.28, 23.43], [2.56, 2.56, 23.58], [1.97, 0.68, 23.89], [0.68, 5.7, 24.25], [5.19, 3.89, 24.47], [4.12, 2.15, 24.83], [3.53, 7.3, 25.14], [0.05, 0.07, 24.98], [1.61, 3.1, 25.27], [1.04, 8.45, 25.25], [0.04, 6.85, 25.76], [4.4, 4.45, 26.19], [2.89, 9.47, 39.52], [2.89, 6.82, 39.52], [0.26, 0.37, 38.92], [1.55, 8.15, 37.72], [4.23, 8.15, 37.71], [2.89, 0.37, 36.84], [0.26, 6.83, 35.84], [0.27, 9.47, 35.83], [2.89, 8.15, 34.87], [4.2, 0.37, 33.9], [1.58, 0.37, 33.9], [0.26, 8.15, 32.94], [2.91, 9.44, 32.01], [2.84, 6.85, 31.97], [0.26, 0.38, 31.07], [1.57, 8.2, 30.04], [4.2, 8.08, 30.07], [2.87, 0.35, 29.25], [0.35, 6.83, 28.25], [5.25, 9.52, 28.16], [2.56, 8.35, 26.83], [2.89, 4.28, 39.52], [2.89, 1.63, 39.52], [0.26, 5.56, 38.92], [1.55, 2.96, 37.72], [4.23, 2.96, 37.71], [2.89, 5.56, 36.84], [0.26, 1.64, 35.84], [0.27, 4.28, 35.83], [2.89, 2.96, 34.87], [4.2, 5.56, 33.9], [1.58, 5.56, 33.9], [0.26, 2.96, 32.94], [2.92, 4.25, 31.98], [2.88, 1.67, 31.98], [0.27, 5.53, 31.05], [1.63, 3.07, 29.96], [4.23, 2.94, 30.0], [2.9, 5.59, 29.12], [0.35, 1.55, 28.24], [0.24, 4.24, 28.15], [3.06, 2.85, 26.99]], "relaxed_positions_A": [[0.46, 4.65, 6.56], [0.31, 2.86, 7.33], [4.8, 1.28, 6.73], [3.6, 6.51, 7.34], [5.19, 9.67, 7.75], [1.99, 2.41, 7.94], [0.93, 7.49, 7.89], [5.2, 5.73, 8.17], [4.58, 3.85, 8.71], [3.24, 9.0, 8.75], [2.6, 7.09, 8.93], [1.62, 5.38, 9.22], [0.94, 0.02, 9.65], [2.64, 3.29, 9.85], [4.27, 6.44, 9.83], [3.6, 1.06, 10.21], [2.62, 9.73, 10.51], [1.91, 7.88, 10.65], [0.7, 2.53, 11.05], [5.24, 0.68, 11.27], [4.28, 9.32, 11.53], [3.61, 4.02, 11.85], [5.24, 7.16, 11.92], [1.66, 0.02, 12.14], [0.97, 5.05, 12.42], [5.25, 3.34, 12.72], [4.56, 1.48, 12.95], [3.32, 6.52, 13.22], [2.63, 4.67, 13.45], [1.66, 2.95, 13.75], [0.97, 7.99, 14.03], [2.63, 0.81, 14.18], [4.29, 4.01, 14.33], [3.59, 9.04, 14.6], [2.63, 7.33, 14.91], [1.93, 5.47, 15.13], [0.69, 0.13, 15.41], [0.0, 8.66, 15.64], [4.29, 6.94, 15.94], [3.59, 1.6, 16.21], [5.25, 4.8, 16.36], [1.66, 7.99, 16.52], [0.97, 2.66, 16.79], [5.25, 0.94, 17.09], [4.56, 9.46, 17.32], [3.32, 4.12, 17.6], [2.63, 2.27, 17.82], [1.66, 0.55, 18.13], [0.97, 5.59, 18.4], [2.63, 8.79, 18.55], [4.29, 1.61, 18.7], [3.59, 6.64, 18.98], [2.63, 4.93, 19.28], [1.93, 3.07, 19.51], [0.69, 8.11, 19.78], [0.0, 6.26, 20.01], [4.29, 4.54, 20.31], [3.61, 9.59, 20.56], [5.24, 2.41, 20.7], [1.66, 5.6, 20.9], [0.96, 0.26, 21.15], [0.0, 8.92, 21.45], [4.55, 7.07, 21.7], [3.31, 1.73, 21.91], [2.63, 10.24, 22.15], [1.68, 8.53, 22.43], [0.87, 3.16, 22.77], [2.65, 6.49, 23.07], [4.29, 9.61, 23.05], [3.55, 4.24, 23.3], [2.57, 2.54, 23.55], [1.95, 0.67, 23.84], [0.69, 5.68, 24.2], [5.19, 3.87, 24.4], [4.14, 2.14, 24.76], [3.58, 7.31, 25.11], [0.09, 0.0, 25.07], [1.61, 3.1, 25.21], [1.08, 8.34, 25.25], [0.04, 6.75, 25.78], [4.36, 4.51, 26.03], [2.87, 9.49, 39.56], [2.86, 6.84, 39.56], [0.24, 0.39, 38.96], [1.52, 8.17, 37.76], [4.2, 8.17, 37.75], [2.87, 0.39, 36.87], [0.24, 6.85, 35.88], [0.24, 9.49, 35.87], [2.86, 8.17, 34.91], [4.18, 0.39, 33.93], [1.55, 0.39, 33.94], [0.24, 8.17, 32.98], [2.88, 9.46, 32.02], [2.84, 6.89, 32.04], [0.25, 0.4, 31.08], [1.54, 8.22, 30.07], [4.15, 8.16, 30.07], [2.86, 0.4, 29.23], [0.26, 6.89, 28.24], [5.37, 9.57, 28.24], [2.59, 8.29, 26.87], [2.87, 4.3, 39.56], [2.86, 1.65, 39.56], [0.24, 5.58, 38.96], [1.52, 2.98, 37.76], [4.2, 2.99, 37.75], [2.87, 5.58, 36.87], [0.24, 1.66, 35.88], [0.24, 4.3, 35.87], [2.86, 2.98, 34.91], [4.18, 5.58, 33.93], [1.55, 5.58, 33.94], [0.24, 2.98, 32.98], [2.86, 4.27, 32.03], [2.87, 1.69, 32.01], [0.24, 5.57, 31.09], [1.6, 3.03, 30.04], [4.2, 2.98, 30.05], [2.87, 5.63, 29.23], [0.26, 1.63, 28.26], [0.31, 4.31, 28.25], [3.07, 2.96, 26.98]], "largest_force_eV_per_A": 0.036}, "notes_on_the_results": {"warnings": ["CaSb₂O₆'s bare levels, and so the dipole, are those of its partly filled plane, and may be far from a real surface's. So may the line-up, where the crystals hardly bond.", "The Fermi level has reached r²SCAN's own conduction band, whose carriers hold it back, so the barriers are less sure. The edges are read just behind the relaxed atoms."]}, "run_times": ["structure search with the learned potential PET-MAD and D3 (123 atoms): 387 s on 16 vCPUs (AMD EPYC).", "r²SCAN+rVV10 potentials and edges of a bulk crystal in our DFT code (9 atoms): 4 s on 16 vCPUs (AMD EPYC).", "HSE06 band edges of a bulk crystal in our DFT code (9 atoms): 10 s on 16 vCPUs (AMD EPYC).", "r²SCAN+rVV10 relaxation of a slab in our DFT code, 7 runs (42 to 123 atoms): 36 to 529 s each on 16 vCPUs (AMD EPYC).", "r²SCAN+rVV10 single point of a slab in our DFT code, 7 runs (42 to 123 atoms): 42 to 351 s each on 16 vCPUs (AMD EPYC)."]}